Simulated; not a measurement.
{"formula": "Pt2RhS4", "space_group": "Imma", "property": "Bader charges", "method": {"name": "r²SCAN, with Bader's analysis of the density", "program": "our DFT code", "known_error": "In our tests on over 100 crystals, our DFT code's and VASP's mean charges of an element differed by 0.01 e in the median, and by about 0.3 e at most, in perchlorates, where our DFT code's match a calculation with all the electrons."}, "notes": ["Sites are numbered by element in the order of the structure's list, and are given only where an element's atoms differ by 0.05 e or more.", "A Bader charge is not an oxidation state: in a salt it's usually smaller, and in an alloy it also counts how the atoms share the space.", "Our own script averages the atoms' charges, and gives any maximum of the density on a bond between two like atoms of a non-metal or metalloid to those atoms.", "Electrons between the atoms, as in an electride, count as an atom's unless the density has a maximum there.", "The values leave out spin–orbit coupling."], "structure": {"cell": {"a": 7.068, "b": 6.986, "c": 9.932}, "sites": [["Pt", "4c", 0.25, 0.25, 0.25], ["Pt", "4e", 0, 0.25, 0.6221], ["Rh", "4a", 0, 0, 0], ["S", "8h", 0, 0.0172, 0.2388], ["S", "8i", 0.2271, 0.25, 0.0086]], "relaxed_in": "r²SCAN", "starting_structure": "a guess, made by putting other elements into another crystal's structure, and relaxing or resizing it with learned potentials"}, "values": {"mean_charges_e": {"Pt": 0.33, "Rh": 0.58, "S": -0.31}, "charges_of_unlike_sites_e": {"Pt1": 0.47, "Pt2": 0.19}, "mean_basin_volumes_Å3": {"Pt": 19.1, "Rh": 13.8, "S": 17.6}}, "ground_state": {"method": "r²SCAN", "program": "our DFT code", "energy_above_hull_meV_per_atom": 100, "magnetic_order": "none"}, "run_times": {"this_property": ["Our DFT code, r²SCAN single point with Bader charges (14 atoms, 7×7×7 k-mesh): 16 s on 16 vCPUs (Intel Xeon)."]}}